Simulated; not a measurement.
{"reaction": "SiHCl3 + H2O2 → SiHCl2OOH + HCl", "what": "Protolysis in the gas: the OOH of H2O2 takes the place of Cl on Si, and that leaves with its H.", "about": "One reaction of two uncharged molecules in the gas. The first is a precursor for atomic layer or chemical vapour deposition, a fragment of one or the product of its earlier exchanges, and the other a co-reactant, etchant, by-product or radical that it may meet. Such reactions run where doses overlap, and are only analogues of those on a surface. The reaction was listed by rule, so the same pair may react faster in another way, and its molecules may never have been made. Each is taken as a monomer, though some, such as BH3 and many of Al's, dimerise. Formulas show which atoms are joined, and no multiple bonds.", "method": {"program": "PySCF 2.15.1, in Gaussian basis sets with density fitting. Elements beyond Kr have scalar-relativistic core potentials, and lighter ones no relativity.", "search": "The learned potential OrbMol-v2 searched each molecule's shapes, conformers and spins. It sought the path from random guesses with the bonds half made, and by drawing the free molecules together, and followed each saddle down on both sides. Isomers of one complex are taken to interconvert freely.", "structures": "The lowest few forms of each molecule and the lowest path's saddles were relaxed in ωB97X-D3(BJ), in def2-TZVP with def2-SVP on C and H. So were that path's intermediates, and the reactants' complex and the deepest one where the potential binds them by over 34 kJ/mol, in one whole spin. That functional also gave the harmonic vibrations (by finite differences), the dipoles, the Mayer bond orders and the Hirshfeld charges, whose free atoms are spherical, spin-restricted Hartree–Fock ones.", "energies": "Single points on those structures in def2-TZVPD, with no counterpoise correction. ωB97M-V is the main method, and each molecule has the spin that is lowest in it. Open shells are unrestricted, and so is a singlet saddle, pair's complex or molecule with a partly filled d shell, where ωB97X-D3(BJ) finds that lower. Those states were tested for stability only in that functional, from which the others start. The d⁰ molecules of Cr, Ru and Os were tested too, unless a doubt says otherwise, but are taken as open shells only where all four functionals prefer that by 8 kJ/mol or more, since exact exchange favours it. Other singlet molecules are restricted and untested. r²SCAN has no exact exchange, and usually puts barriers too low. Spin–orbit coupling is left out, but for the levels of free O, OH and halogen atoms, which are from separate first-order PBE0 runs in our DFT code.", "CCSD(T)": "On restricted Hartree–Fock orbitals with a frozen core, in def2-TZVPP, plus MP2's change on going to def2-QZVPP. It isn't extrapolated to a complete basis. Transition metals' outer s and p shells, and the d shells of Ga to Br and In to I, are correlated in these valence bases with no counterpoise correction, which overbinds their saddles and complexes (by up to 26 kJ/mol, or 39%, in a few tests in MP2).", "thermal_terms": "Ideal gases at 1 bar, of rigid rotors with unscaled harmonic vibrations, each in one conformer. The entropy of modes under about 100 cm⁻¹ is damped by Grimme's formula. All the methods share these terms.", "rates": "Transition-state theory from the free reactants over each saddle, with Eckart's tunnelling. That is in series with their meeting, as hard spheres 5 Å across, and with the products' parting, by detailed balance with such a meeting (or for a single product, with its falling apart at kT/h). They're forward rates, in the limit of high pressure, with any complex in a steady state. An error of 10 kJ/mol changes one eightfold at 300 °C. The shared entropies' error can be tenfold too, and isn't in the spread."}, "known_errors": ["Against measurements on small molecules, ωB97M-V missed three of our five marks. Its reaction enthalpies are off by 7 kJ/mol on average (8%) in 27 cases with no transition metal, which passed, and by 20 (24%) in 14 with one, which missed. Its 16 rates of abstraction are off threefold on average, which passed. Its 12 other rates are off twentyfold, and their changes between like cases by 106%, which missed. The worst are its only two of transition metals: Ti(NMe2)4 with NH3 is ten million times too slow, for no known reason, and Fe(CO)4 with H2, which changes spin, 20,000 times too fast. Its 20 activation energies are off by 7 kJ/mol (42%), which missed. In that order CCSD(T), which lacks that Ti case, is off by 6%, 16%, elevenfold, eightfold and 21%. Four more cases have no calculated rate. Nearly all the rates are of silanes and germanes, and none is of Mo, W, Ru, Rh or Ir, nor of an exchange between centres, a silylation, an addition to an oxo or a transfer of O.", "In 47 random cases with a rate, most of them small, a separate search from other random starts gave one over ten times higher in 1 (2%), by 300,000 times, and over ten times lower in 2.", "DFT refines only the potential's lowest saddle for a stage, unless that fails. "], "molecules": {"SiHCl3": {"spin": "singlet", "reacting_bonds": ["Si–Cl 2.03 Å, order 1.22"], "charges_e": ["Si +0.35"], "dipole_D": 0.83, "symmetry_number": 3}, "H2O2": {"spin": "singlet", "reacting_bonds": ["H–O 0.97 Å, order 0.98"], "dipole_D": 1.85, "symmetry_number": 2}, "SiHCl2OOH": {"spin": "singlet", "reacting_bonds": ["Si–O 1.66 Å, order 1.10; summed over that group's 2 donor atoms, 1.22"], "charges_e": ["Si +0.39"], "dipole_D": 1.23, "symmetry_number": 1}, "HCl": {"spin": "singlet", "reacting_bonds": ["H–Cl 1.28 Å, order 0.99"], "dipole_D": 1.26, "symmetry_number": 1}}, "reaction_enthalpy_at_298_K_kJ_mol": {"ωB97M-V": -5.2, "PW6B95-D3(BJ)": -2.0, "PBE0-D3(BJ)": 2.3, "r²SCAN-D4": -7.0, "CCSD(T)": -8.1, "range": "10.4 kJ/mol, of values near zero", "signs": "differ"}, "of_which_zero_point_kJ_mol": -9.3, "reaction_entropy_at_298_K_J_mol_K": -7.8, "ωB97M-V_reaction_free_energy_at_1_bar_kJ_mol": {"100 °C": -2.2, "200 °C": -1.5, "300 °C": -1.0, "400 °C": -0.6}, "paths": [{"whole_spin": "singlet", "tries": 216, "path": "The lowest found. A lower one may exist.", "stages": [{"saddle_between": "the reactants' complex and the products' complex, by descents in DFT", "imaginary_mode_cm-1": "515i", "enthalpy_over_the_free_reactants_at_298_K_kJ_mol": {"ωB97M-V": 79.4, "PW6B95-D3(BJ)": 79.9, "PBE0-D3(BJ)": 73.2, "r²SCAN-D4": 64.2, "CCSD(T)": 87.6, "range": "23.4 kJ/mol, 30% of their mean size", "signs": "agree"}, "of_which_zero_point_kJ_mol": -5.4, "entropy_at_298_K_J_mol_K": -162.3, "parting": ["Si–Cl 2.54 Å, order 0.54", "H–O 1.12 Å, order 0.55"], "forming": ["Si–O 1.79 Å, order 0.79; summed over that group's 2 donor atoms, 0.85", "H–Cl 1.65 Å, order 0.42"], "charge_on_the_first_reactants_atoms_e": -0.15, "structure_Å": "Cl 0.00 0.00 0.00; Si 1.58 0.99 -0.77; H 2.03 0.74 -2.14; Cl 0.84 2.94 -0.95; Cl 3.10 -0.97 -0.23; O 2.30 2.16 1.59; H 1.96 2.98 1.17; O 2.80 1.47 0.45; H 3.18 0.43 0.63"}]}], "rates": {"°C": [100, 200, 300, 400], "log10_rate_constant_cm3_per_molecule_and_s": {"ωB97M-V": [-25.9, -23.5, -21.8, -20.6], "PW6B95-D3(BJ)": [-26.0, -23.5, -21.8, -20.6], "PBE0-D3(BJ)": [-25.1, -22.8, -21.2, -20.1], "r²SCAN-D4": [-23.8, -21.8, -20.4, -19.4], "CCSD(T)": [-27.1, -24.4, -22.5, -21.2], "range": [3.3, 2.6, 2.1, 1.8]}, "ωB97M-V_log10_chance_per_collision": [-16.6, -14.1, -12.5, -11.3], "ωB97M-V_limited_at_300_°C_by": "a saddle", "ωB97M-V_tunnelling_factor_at_the_highest_saddle": [1.2, 1.1, 1.1, 1.1]}, "run_times": ["search over shapes, conformers and spins, with the learned potential OrbMol-v2, 4 runs (2 to 7 atoms): 10 to 27 s each on 4 vCPUs (AMD EPYC).", "ωB97X-D3(BJ) relaxations and vibrations, and single points in four functionals, in PySCF, 2 runs (5 to 7 atoms): 83 to 212 s each on 8 vCPUs (AMD EPYC, Intel Xeon).", "ωB97X-D3(BJ) relaxations and vibrations, and single points in four functionals, in PySCF, 2 runs (2 to 4 atoms): 8 to 23 s each on 4 vCPUs (AMD EPYC).", "search for a reaction's path, with the learned potential OrbMol-v2, 2 runs (9 atoms): 123 to 309 s each on 16 vCPUs (AMD EPYC, Intel Xeon).", "ωB97X-D3(BJ) saddle search and vibrations, and single points in four functionals, in PySCF (9 atoms): 863 s on 8 vCPUs (AMD EPYC).", "CCSD(T) in a triple-zeta basis, and MP2 in that and a quadruple-zeta one, in PySCF, 2 runs (7 to 9 atoms): 239 to 811 s each on 8 vCPUs (AMD EPYC, Intel Xeon).", "CCSD(T) in a triple-zeta basis, and MP2 in that and a quadruple-zeta one, in PySCF, 3 runs (2 to 5 atoms): 4 to 143 s each on 4 vCPUs (AMD EPYC)."]}